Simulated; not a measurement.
{"step": "CH2CO* → CH2C* + O*", "face": "Ir(211)", "method": "r²SCAN+rVV10 single points in two plane-wave PAW programs, our DFT code and VASP 6.6.1 (at 600 eV, mostly on its GW or hard potentials, with real-space projectors and from a rough start in RPBE), on a saddle and the minima on its two sides, as rev-vdW-DF2 made them from a learned potential's path. They share the slab of 72 atoms, the k-mesh and the smearing. Both values are without spin, so that they can be compared. rev-vdW-DF2 found no moment at the saddle, though r²SCAN may have a lower, magnetic state. The minima needn't be the lowest states of the reactants and products, and a star marks what is adsorbed. This tests the programs, and says nothing of the functional's own error.", "bonded": {"before": "C to 1 Ir; C to 2 Ir; O to 2 Ir", "top": "C to 1 Ir; C to 3 Ir; O to 2 Ir", "after": "C to 1 Ir; C to 3 Ir; O to 2 Ir"}, "top_above_the_minimum_before_it_eV": {"our DFT code": 0.381, "VASP": 0.381, "difference": "0.000 eV, 0.0% of their mean size"}, "top_above_the_minimum_after_it_eV": {"our DFT code": 0.621, "VASP": 0.617, "difference": "0.004 eV, 0.6% of their mean size"}, "run_times": ["r²SCAN+rVV10 single point on a slab in our DFT code, with a search for lower electronic states, 3 runs (77 atoms): 185 to 264 s each on 16 vCPUs (AMD EPYC, Intel Xeon)."]}